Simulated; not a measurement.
{"reaction": "HfCl4 + SiCl3 → HfCl3 + SiCl4", "what": "Abstraction in the gas: SiCl3 takes Cl from Hf.", "about": "One reaction of two uncharged molecules in the gas. The first is a precursor for atomic layer or chemical vapour deposition, a fragment of one or the product of its earlier exchanges, and the other a co-reactant, etchant, by-product or radical that it may meet. Such reactions run where doses overlap, and are only analogues of those on a surface. The reaction was listed by rule, so the same pair may react faster in another way, and its molecules may never have been made. Each is taken as a monomer, though some, such as BH3 and many of Al's, dimerise. Formulas show which atoms are joined, and no multiple bonds.", "method": {"program": "PySCF 2.15.1, in Gaussian basis sets with density fitting. Elements beyond Kr have scalar-relativistic core potentials, and lighter ones no relativity.", "search": "The learned potential OrbMol-v2 searched each molecule's shapes, conformers and spins. It sought the path from random guesses with the bonds half made, and by drawing the free molecules together, and followed each saddle down on both sides. Isomers of one complex are taken to interconvert freely.", "structures": "The lowest few forms of each molecule and the lowest path's saddles were relaxed in ωB97X-D3(BJ), in def2-TZVP with def2-SVP on C and H. So were that path's intermediates, and the reactants' complex and the deepest one where the potential binds them by over 34 kJ/mol, in one whole spin. That functional also gave the harmonic vibrations (by finite differences), the dipoles, the Mayer bond orders and the Hirshfeld charges, whose free atoms are spherical, spin-restricted Hartree–Fock ones.", "energies": "Single points on those structures in def2-TZVPD, with no counterpoise correction. ωB97M-V is the main method, and each molecule has the spin that is lowest in it. Open shells are unrestricted, and so is a singlet saddle, pair's complex or molecule with a partly filled d shell, where ωB97X-D3(BJ) finds that lower. Those states were tested for stability only in that functional, from which the others start. The d⁰ molecules of Cr, Ru and Os were tested too, unless a doubt says otherwise, but are taken as open shells only where all four functionals prefer that by 8 kJ/mol or more, since exact exchange favours it. Other singlet molecules are restricted and untested. r²SCAN has no exact exchange, and usually puts barriers too low. Spin–orbit coupling is left out, but for the levels of free O, OH and halogen atoms, which are from separate first-order PBE0 runs in our DFT code.", "CCSD(T)": "On restricted Hartree–Fock orbitals with a frozen core, in def2-TZVPP, plus MP2's change on going to def2-QZVPP. It isn't extrapolated to a complete basis. Transition metals' outer s and p shells, and the d shells of Ga to Br and In to I, are correlated in these valence bases with no counterpoise correction, which overbinds their saddles and complexes (by up to 26 kJ/mol, or 39%, in a few tests in MP2).", "thermal_terms": "Ideal gases at 1 bar, of rigid rotors with unscaled harmonic vibrations, each in one conformer. The entropy of modes under about 100 cm⁻¹ is damped by Grimme's formula. All the methods share these terms.", "rates": "Transition-state theory from the free reactants over each saddle, with Eckart's tunnelling. That is in series with their meeting, as hard spheres 5 Å across, and with the products' parting, by detailed balance with such a meeting (or for a single product, with its falling apart at kT/h). They're forward rates, in the limit of high pressure, with any complex in a steady state. An error of 10 kJ/mol changes one eightfold at 300 °C. The shared entropies' error can be tenfold too, and isn't in the spread."}, "known_errors": ["Against measurements on small molecules, ωB97M-V missed three of our five marks. Its reaction enthalpies are off by 7 kJ/mol on average (8%) in 27 cases with no transition metal, which passed, and by 20 (24%) in 14 with one, which missed. Its 16 rates of abstraction are off threefold on average, which passed. Its 12 other rates are off twentyfold, and their changes between like cases by 106%, which missed. The worst are its only two of transition metals: Ti(NMe2)4 with NH3 is ten million times too slow, for no known reason, and Fe(CO)4 with H2, which changes spin, 20,000 times too fast. Its 20 activation energies are off by 7 kJ/mol (42%), which missed. In that order CCSD(T), which lacks that Ti case, is off by 6%, 16%, elevenfold, eightfold and 21%. Four more cases have no calculated rate. Nearly all the rates are of silanes and germanes, and none is of Mo, W, Ru, Rh or Ir, nor of an exchange between centres, a silylation, an addition to an oxo or a transfer of O.", "In 47 random cases with a rate, most of them small, a separate search from other random starts gave one over ten times higher in 1 (2%), by 300,000 times, and over ten times lower in 2.", "DFT refines only the potential's lowest saddle for a stage, unless that fails. "], "molecules": {"HfCl4": {"spin": "singlet", "reacting_bonds": ["Hf–Cl 2.31 Å, order 1.17"], "charges_e": ["Hf +0.66"], "dipole_D": 0.0, "symmetry_number": 12}, "SiCl3": {"spin": "doublet", "dipole_D": 0.59, "symmetry_number": 3}, "HfCl3": {"spin": "doublet", "charges_e": ["Hf +0.57"], "dipole_D": 0.0, "symmetry_number": 6}, "SiCl4": {"spin": "singlet", "reacting_bonds": ["Si–Cl 2.02 Å, order 1.25"], "charges_e": ["Si +0.34"], "dipole_D": 0.01, "symmetry_number": 12}}, "reaction_enthalpy_at_298_K_kJ_mol": {"ωB97M-V": 33.5, "PW6B95-D3(BJ)": 48.7, "PBE0-D3(BJ)": 48.0, "r²SCAN-D4": 54.5, "CCSD(T)": 43.6, "range": "21.0 kJ/mol, 46% of their mean size", "signs": "agree"}, "of_which_zero_point_kJ_mol": 1.8, "reaction_entropy_at_298_K_J_mol_K": -9.3, "ωB97M-V_reaction_free_energy_at_1_bar_kJ_mol": {"100 °C": 37.0, "200 °C": 38.0, "300 °C": 39.1, "400 °C": 40.2}, "paths": [{"whole_spin": "doublet", "tries": 216, "path": "The lowest found. A lower one may exist.", "stages": [{"saddle_between": "the reactants' complex and the products' complex, by descents in DFT", "imaginary_mode_cm-1": "52i", "enthalpy_over_the_free_reactants_at_298_K_kJ_mol": {"ωB97M-V": 30.4, "PW6B95-D3(BJ)": 20.9, "PBE0-D3(BJ)": 21.2, "r²SCAN-D4": 27.6, "CCSD(T)": 34.3, "range": "13.4 kJ/mol, 50% of their mean size", "signs": "agree"}, "of_which_zero_point_kJ_mol": 2.7, "entropy_at_298_K_J_mol_K": -170.4, "parting": ["Hf–Cl 2.53 Å, order 0.59"], "forming": ["Si–Cl 2.36 Å, order 0.64"], "other_bonds_between_the_two": ["Hf–Si 2.79 Å, order 0.40", "Hf–Cl 2.86 Å, order 0.25"], "charge_on_the_first_reactants_atoms_e": -0.12, "spin_on_them": 0.48, "structure_Å": "Hf 0.00 0.00 0.00; Cl -0.95 2.01 -0.67; Cl -1.19 -1.72 -1.01; Cl 2.08 0.16 -1.04; Cl -1.17 0.11 2.24; Cl 0.93 -0.74 4.49; Si 1.14 -0.26 2.54; Cl 1.30 -2.06 1.50; Cl 2.82 0.90 2.50"}], "lowest_complexes_found": [{"what": "the reactants' complex", "enthalpy_over_the_free_reactants_at_298_K_kJ_mol": {"ωB97M-V": -18.1, "PW6B95-D3(BJ)": -26.7, "PBE0-D3(BJ)": -25.1, "r²SCAN-D4": -20.4, "range": "8.6 kJ/mol, 38% of their mean size", "signs": "agree"}, "entropy_at_298_K_J_mol_K": -161.7, "parting": ["Hf–Cl 2.33 Å, order 1.12"], "forming": ["Si–Cl 3.34 Å, order 0.04"], "other_bonds_between_the_two": ["Hf–Si 3.10 Å, order 0.26"], "charge_on_the_first_reactants_atoms_e": -0.06, "spin_on_them": 0.29}]}], "rates": {"°C": [100, 200, 300, 400], "log10_rate_constant_cm3_per_molecule_and_s": {"ωB97M-V": [-19.7, -18.7, -18.0, -17.5], "PW6B95-D3(BJ)": [-18.4, -17.6, -17.1, -16.8], "PBE0-D3(BJ)": [-18.4, -17.7, -17.2, -16.8], "r²SCAN-D4": [-19.3, -18.4, -17.7, -17.3], "CCSD(T)": [-20.2, -19.1, -18.3, -17.8], "range": [1.8, 1.5, 1.2, 1.0]}, "ωB97M-V_log10_chance_per_collision": [-10.0, -9.1, -8.4, -8.0], "ωB97M-V_limited_at_300_°C_by": "a saddle", "ωB97M-V_tunnelling_factor_at_the_highest_saddle": [1.0, 1.0, 1.0, 1.0]}, "doubts": ["An open 5d shell has strong spin–orbit coupling, which is left out, and can move these energies by tens of kJ/mol."], "run_times": ["search over shapes, conformers and spins, with the learned potential OrbMol-v2, 4 runs (4 to 5 atoms): 10 to 17 s each on 4 vCPUs (AMD EPYC, Intel Xeon).", "ωB97X-D3(BJ) relaxations and vibrations, and single points in four functionals, in PySCF, 2 runs (5 atoms): 105 to 181 s each on 8 vCPUs (AMD EPYC).", "ωB97X-D3(BJ) relaxations and vibrations, and single points in four functionals, in PySCF (4 atoms): 217 s on 4 vCPUs (AMD EPYC).", "ωB97X-D3(BJ) relaxations and vibrations, and single points in four functionals, in PySCF (4 atoms): 172 s on 16 vCPUs (AMD EPYC).", "search for a reaction's path, with the learned potential OrbMol-v2, 2 runs (9 atoms): 116 to 462 s each on 16 vCPUs (AMD EPYC, Intel Xeon).", "ωB97X-D3(BJ) saddle search and vibrations, and single points in four functionals, in PySCF (9 atoms): 4,304 s on 16 vCPUs (AMD EPYC).", "ωB97X-D3(BJ) relaxation of a complex, its vibrations, and single points in four functionals, in PySCF (9 atoms): 1,514 s on 16 vCPUs (AMD EPYC).", "CCSD(T) in a triple-zeta basis, and MP2 in that and a quadruple-zeta one, in PySCF (9 atoms): 20,817 s on 32 vCPUs (AMD EPYC).", "CCSD(T) in a triple-zeta basis, and MP2 in that and a quadruple-zeta one, in PySCF, 4 runs (4 to 5 atoms): 164 to 374 s each on 8 vCPUs (AMD EPYC)."]}